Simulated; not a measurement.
{"formula": "Mg3Zn2In", "space_group": "Cmmm", "property": "plasma frequency and Fermi velocity", "method": {"name": "r²SCAN", "program": "The DFT code and BoltzTraP2 26.3.1", "known_error": "In our tests on 28 metals, its plasma frequencies missed the measured ones by 13% in the median and were mostly too high, most of all in the magnets Fe and FeSn, at 1.7 and 2.6 times the measured."}, "notes": ["BoltzTraP2 interpolated the bands from 1960 irreducible k-points. The sums over the Fermi surface are at 300 K, without spin–orbit coupling. The plasma frequency is Drude's, unscreened. All electrons are taken to have one mean free path λ, which isn't calculated. Correlations that make electrons heavier are left out."], "values": {"plasma_frequency_eV": 8.75, "rms_fermi_velocity_1e5_m_per_s": 13.1, "resistivity_times_mean_free_path_1e-16_ohm_m2": 8.76, "lowest_plasma_frequency_eV": 8.65, "highest_plasma_frequency_eV": 8.94, "resistivity_times_mean_free_path_along_best_axis_1e-16_ohm_m2": 8.49, "resistivity_times_mean_free_path_along_worst_axis_1e-16_ohm_m2": 8.96}, "structure": {"cell": {"a": 4.82, "b": 14.375, "c": 3.334}, "sites": [["Mg", "2a", 0, 0, 0], ["Mg", "4i", 0, 0.3224, 0], ["Zn", "4j", 0, 0.1631, 0.5], ["In", "2c", 0.5, 0, 0.5]], "relaxed_in": "r²SCAN", "starting_structure": "a guess, made by putting other elements into a known structure and scaling its cell"}, "ground_state": {"method": "r²SCAN", "program": "dft", "energy_above_hull_meV_per_atom": 90, "magnetic_order": "none"}, "notes_on_the_results": {"notes": ["The plasma frequency is 8.94 eV along a, 8.67 along b and 8.65 along c, with a root mean square of 8.75. On their own k-mesh, these sums have 0.33 states per eV and atom at the Fermi level.", "The resistivity times λ is 8.49 × 10⁻¹⁶ Ω m² along a, 8.86 along c and 8.96 along b, with a harmonic mean of 8.76."]}, "run_times": {"this_property": ["r²SCAN single point with band energies (6 atoms, 384 k-points, bands at 126 k-points): 10 s on 4 vCPUs (Intel Xeon).", "r²SCAN single point with band energies, 6 runs (6 atoms, 384 k-points): from 5 s (bands at 312 k-points) to 19 s (bands at 760 k-points) on 16 vCPUs, summing to 57 s.", "BoltzTraP2, band interpolation and Boltzmann transport, 4 runs (6 atoms, 5 bands): from 10 s (126 irreducible k-points) to 25 s (1,960 irreducible k-points) on 4 vCPUs (AMD EPYC), summing to 55 s.", "Together these used 20 vCPU-minutes."]}}